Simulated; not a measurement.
{"subject": "a clean grain boundary", "material": "TiB2 (AlB2 type)", "boundary": "(31-41) twin boundary", "method": "Plane-wave PAW DFT in our DFT code, at 0 K, without vibrations or spin–orbit coupling. The cell is a periodic bicrystal of 102 atoms, with two equivalent boundaries about 12 Å apart. r²SCAN relaxed its atoms (to 0.01 eV/Å, from a shaken start in place of the program's test for saddles) and its third vector, with the other two held at r²SCAN's bulk lattice. The boundary's energy is the bicrystal's excess over the perfect crystal, on the same k-points in the plane. The work of separation is the energy to part one boundary into two faces in the same repeat, so it has no plastic work and no larger reconstruction. The faces are as the cut leaves them, and may keep part of the boundary. r²SCAN relaxed the faces on a coarser mesh, and their energy is on the bicrystal's. The values in PBEsol and RPBE are single points on r²SCAN's structures, scaled evenly to each method's own bulk volume. The bicrystal's mesh has 88 k-points, a Gaussian smearing of 0.15 eV is extrapolated to none, and the smooth cutoff's middle is 450 eV in r²SCAN, 450 eV in PBEsol and 450 eV in RPBE. The search for lower electronic states was on for these energies.", "search": "Potentials only proposed the structures. 308 trials, many with annealing, varied the grains' slide and the boundary's number of atoms, in repeats of up to 2 coincidence cells, at the crystal's own composition. Most ran on the learned potential NEP89, and the learned potential PET-MAD ranked the best. The first two searches, which were independent, ended on the same energy. r²SCAN relaxed 5 candidates, and this is the lowest that ended soundly, or the simplest within 0.003 J/m² plus 0.7% of it. The cut is the weakest that the potential found among 98 flat and wavy ones, with the two weakest compared in r²SCAN.", "lab_check": "Our energies of conducting compounds' boundaries have no lab check, as we found no usable measurement.", "our_tests": "These are of samples from all our crystals. Of 62 boundaries searched again, about three times as long and from other seeds, 4 fell by 3 to 5% in energy and no other by over 1%. In 30, grains 1.7 times as thick changed the energy by 1.3% on average (at most 6.5%), and the excess volume by 0.03 Å (10% of its mean). Relaxing 13 again, with no symmetry and the program's own tolerances and test for saddles, left 12 within 0.5%, while one grain of the other transformed. On six, VASP's r²SCAN was within 3% of our DFT code's in the work of separation, and in the energy within 4%, or 0.003 J/m² for a twin of 0.02.", "doubts": ["Its work of separation is an upper bound, as a larger repeat or a further search may find a weaker cut."], "geometry": {"relation": "The upper grain is the lower one turned by 180° about the boundary's normal.", "disorientation_deg": 37, "lower_grain's_directions": {"x": "[-12-1-3]"}, "r²SCAN_lattice_constants_A": [3.025, 3.025, 3.222], "in_series": ["twins by 180° about the boundary's normal"]}, "boundary_energy_J_m2": {"r²SCAN": 3.617, "PBEsol": 3.656, "RPBE": 3.367}, "work_of_separation_J_m2": {"r²SCAN": 4.8, "PBEsol": 5.3, "RPBE": 4.22}, "agreement": "The methods agree on the sign of the boundary's energy, and span 8% of r²SCAN's value. The methods agree on the sign of the work of separation, and span 22% of r²SCAN's value.", "r²SCAN_plain_faces": {"about": "r²SCAN relaxed the perfect crystal's slab, 14 Å thick or more and in its smallest repeat, at the flat cut on this plane that the potential found weakest. Where the grains' planes differ, it's the mean of their two slabs. The work to those faces is the work of that cleaving less the boundary's energy.", "work_of_cleaving_the_perfect_crystal_J_m2": 8.41, "work_of_separation_to_those_faces_J_m2": 4.8}, "r²SCAN_form": {"about": "A bond joins unlike atoms within 2.97 Å, so any between like atoms go uncounted. An atom is disturbed if its nearest shells, of twelve or more atoms, lie, as a root mean square, over a tenth of the shortest bond from their places in either grain. A hole's radius is the distance from its middle to the nearest nucleus. Counts are for one boundary.", "excess_volume_A3_per_A2": 0.22, "repeat_in_coincidence_cells": 1, "repeat's_area_A2": 36.0, "the_boundary's_plane_is": "no mirror or glide plane", "disturbed_atoms_per_nm2": 55.5, "net_bonds_missing_per_nm2": 11.1, "bonds_cut_in_separation_per_nm2": 44.4, "shortest_distances_A": {"bicrystal": {"B–B": 1.69, "B–Ti": 2.17, "Ti–Ti": 2.35}, "bulk": {"B–B": 1.75, "B–Ti": 2.38, "Ti–Ti": 3.02}}, "roomiest_hole's_radius_A": {"bicrystal": 1.98, "bulk": 1.63}}, "r²SCAN_sites": {"about": "The 12 most disturbed of the boundary's unlike sites, and then the bulk's.", "columns": ["element", "height_over_the_boundary_A", "in_each_repeat", "bonds", "shortest_bond_A", "mean_bond_A", "voronoi_volume_A3", "bader_charge_e", "moment_muB"], "rows": [["B", 0.5, 1, 5, 2.32, 2.5, 8.7, -0.51, 0.0], ["B", -0.19, 1, 6, 2.25, 2.46, 8.6, -0.69, 0.0], ["Ti", -0.87, 1, 10, 2.17, 2.37, 9.7, 1.24, -0.2], ["Ti", 0.33, 1, 12, 2.31, 2.42, 10.8, 1.54, 0.0], ["B", 1.18, 1, 6, 2.31, 2.47, 8.5, -0.82, 0.0], ["B", 0.29, 1, 7, 2.26, 2.47, 8.3, -0.86, -0.01], ["B", -1.01, 1, 5, 2.34, 2.4, 8.3, -0.67, 0.0], ["B", -0.59, 1, 5, 2.26, 2.38, 8.3, -0.59, 0.0], ["Ti", -1.13, 1, 12, 2.25, 2.43, 10.7, 1.53, 0.0], ["Ti", 1.38, 1, 10, 2.21, 2.34, 10.0, 1.34, -0.22], ["B", 1.73, 1, 5, 2.35, 2.37, 8.2, -0.64, 0.0], ["B", 1.02, 1, 5, 2.31, 2.43, 8.4, -0.58, 0.0], ["Ti", "bulk", null, 12, 2.38, 2.38, 10.3, 1.54, 0.0], ["B", "bulk", null, 6, 2.38, 2.38, 7.6, -0.77, 0.0]]}, "r²SCAN_other_forms": [{"repeat_in_coincidence_cells": 2, "boundary_energy_J_m2": 3.68, "excess_volume_A3_per_A2": 0.43}, {"repeat_in_coincidence_cells": 2, "boundary_energy_J_m2": 3.718, "excess_volume_A3_per_A2": 0.23}], "r²SCAN_structure": {"about": "The relaxed bicrystal, in Cartesian Å. One boundary lies at z = 12.27, and the other at about 0.", "cell": [[4.419, 0.0, 0.0], [-1.593, 8.151, 0.0], [0.0, 0.0, 24.535]], "atoms": ["B 1.43 1.02 0.29", "Ti -0.23 6.76 0.33", "B 0.13 4.43 0.50", "B 3.51 3.19 1.02", "B 2.04 6.61 1.18", "Ti 3.62 0.92 1.38", "B 1.06 5.27 1.73", "Ti 1.27 2.92 1.84", "B 1.37 0.53 1.97", "B -1.28 7.34 2.40", "Ti 3.28 5.00 2.52", "B 3.45 2.67 2.70", "B 2.39 1.32 3.18", "Ti 0.93 7.07 3.25", "B 1.07 4.73 3.38", "B 0.05 3.41 3.88", "Ti 0.18 1.03 4.00", "B -1.27 6.80 4.07", "B 2.11 5.48 4.57", "Ti 2.25 3.12 4.70", "B 2.39 0.75 4.82", "B -0.24 7.56 5.27", "Ti -0.10 5.20 5.40", "B 0.04 2.84 5.53", "B 3.42 1.52 5.99", "Ti 1.98 7.29 6.10", "B 2.11 4.92 6.23", "B 1.07 3.60 6.71", "Ti 1.20 1.23 6.81", "B -0.23 7.00 6.92", "B 3.16 5.67 7.42", "Ti 3.27 3.32 7.55", "B 3.41 0.96 7.63", "B 0.80 7.77 8.08", "Ti 0.96 5.40 8.24", "B 1.06 3.06 8.38", "B -0.01 1.74 8.83", "Ti -1.41 7.49 8.91", "B 3.18 5.11 9.10", "B 2.11 3.79 9.59", "Ti 2.19 1.45 9.64", "B 0.82 7.20 9.69", "B -0.13 5.87 10.28", "Ti -0.12 3.53 10.43", "B -0.10 1.22 10.49", "B 1.77 7.95 10.93", "Ti 2.18 5.56 11.14", "B 2.04 3.20 11.25", "Ti -0.44 7.85 11.40", "B 0.92 1.93 11.68", "B 0.14 5.78 12.08", "B 1.40 7.14 12.56", "Ti 3.06 1.39 12.60", "B 2.70 3.72 12.77", "B -0.68 4.96 13.29", "B 0.78 1.54 13.45", "Ti -0.80 7.23 13.64", "B 1.77 2.88 14.00", "Ti 1.55 5.24 14.11", "B 1.46 7.62 14.24", "B 4.10 0.81 14.67", "Ti -0.45 3.15 14.79", "B -0.62 5.48 14.97", "B 0.44 6.83 15.45", "Ti 1.90 1.08 15.52", "B 1.76 3.42 15.65", "B 2.78 4.74 16.14", "Ti 2.64 7.12 16.27", "B 4.10 1.36 16.34", "B 0.71 2.67 16.83", "Ti 0.58 5.03 16.96", "B 0.44 7.40 17.08", "B 3.07 0.59 17.54", "Ti 2.92 2.95 17.66", "B 2.79 5.31 17.80", "B -0.59 6.63 18.26", "Ti 0.85 0.86 18.37", "B 0.71 3.23 18.50", "B 1.76 4.55 18.98", "Ti 1.62 6.92 19.08", "B 3.06 1.15 19.18", "B -0.34 2.48 19.69", "Ti -0.45 4.83 19.82", "B -0.58 7.19 19.90", "B 2.03 0.38 20.34", "Ti 1.87 2.75 20.51", "B 1.77 5.09 20.65", "B 2.83 6.41 21.10", "Ti 4.24 0.66 21.18", "B -0.35 3.04 21.37", "B 0.71 4.36 21.86", "Ti 0.64 6.70 21.91", "B 2.00 0.95 21.96", "B 2.96 2.28 22.55", "Ti 2.95 4.62 22.70", "B 2.93 6.94 22.75", "B 1.06 0.20 23.19", "Ti 0.65 2.59 23.41", "B 0.79 4.95 23.52", "Ti 3.27 0.30 23.67", "B 1.91 6.22 23.94", "B 2.68 2.37 24.34"]}, "notes_on_the_results": {"doubts": ["In r²SCAN the bicrystal is spin-polarised.", "In r²SCAN the cleaved cell is spin-polarised."]}, "run_times": ["search for the boundary's low forms, on the learned potential NEP89 (in LAMMPS) and the learned potential PET-MAD, 2 runs: 467 to 483 s each on 16 vCPUs (AMD EPYC, Intel Xeon).", "r²SCAN relaxation of the bulk, in our DFT code (3 atoms): 21 s on 16 vCPUs (AMD EPYC).", "r²SCAN relaxation of one form of the boundary, with single points of it and of the perfect crystal, in our DFT code, 3 runs (102 atoms): 209 to 324 s each on 16 vCPUs (AMD EPYC, Intel Xeon).", "r²SCAN relaxation of one form of the boundary, with single points of it and of the perfect crystal, in our DFT code, 2 runs (204 to 210 atoms): 388 to 395 s each on 32 vCPUs (Intel Xeon).", "r²SCAN single points of the bicrystal and the perfect crystal, in our DFT code (102 atoms): 807 s on 32 vCPUs (Intel Xeon).", "search for the weakest cut, on the learned potential PET-MAD (102 atoms): 82 s on 16 vCPUs (Intel Xeon).", "r²SCAN relaxation and single point of the cleaved cell, in our DFT code, 2 runs (102 atoms): 1,027 to 1,617 s each on 32 vCPUs (Intel Xeon).", "PBEsol relaxation of the bulk, in our DFT code (3 atoms): 17 s on 16 vCPUs (AMD EPYC).", "PBEsol single points of the bicrystal and the perfect crystal, in our DFT code (102 atoms): 26 s on one H100.", "PBEsol single point of the cleaved cell, in our DFT code (102 atoms): 29 s on one H100.", "RPBE relaxation of the bulk, in our DFT code (3 atoms): 17 s on 16 vCPUs (AMD EPYC).", "RPBE single points of the bicrystal and the perfect crystal, in our DFT code (102 atoms): 28 s on one H100.", "RPBE single point of the cleaved cell, in our DFT code (102 atoms): 33 s on one H100.", "r²SCAN single points of the bicrystal and the perfect crystal, in our DFT code, 2 runs (204 to 210 atoms): 62 to 86 s each on one H100.", "search for the perfect crystal's weakest flat cut, on the learned potential PET-MAD (60 atoms): 37 s on 8 vCPUs (AMD EPYC).", "r²SCAN relaxation and single point of the cleaved cell, in our DFT code (60 atoms): 48 s on one H100."]}